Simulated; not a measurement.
{"material": "I4₁/a SrWO₄(001) on I4mm BaSrTi₂O₆(110) [perovskite (100)]", "family": "junctions of semiconductors and insulators", "design": {"substrate": "BaSrTi2O6", "film": "SrWO4", "fit": 1}, "method": "One abrupt interface between two stoichiometric slabs in vacuum, at 0 K, with the film strained to the substrate. Indices are on the axes of each space group's standard setting. Each crystal was relaxed beforehand in r²SCAN+rVV10 in VASP. The learned potential PET-MAD ranked its faces and endings, and with D3 chose the arrangement, and but for magnetic metals and some other magnets set the film's thinning and inner displacements and each slab's far face, which DFT holds as they are. r²SCAN+rVV10 in our DFT code (PAW, 480 eV, dipole correction) relaxed up to 6 Å on each side of the interface, and the same atoms of each slab alone, for up to three pairs of endings. The values are those of the pair with the highest work of separation less the cost of its two cuts, which is the potential's less what the bare slabs gain in DFT. Band edges are those of the unstrained bulk crystals in HSE06, plus any spin–orbit shift from r²SCAN in VASP, lined up by the atoms' potentials in each slab's middle, and followed to the interface along any field there.", "check_against_measurements": {"summary": "The valence offsets were compared with published measurements on 103 pairs, whatever face was measured, and the conduction offsets on 40, many of them derived from measured gaps. They were 0.91 and 0.93 eV off (root mean square). Half of the valence offsets were within 0.38 eV, but 19 missed by over 1 eV, and the worst by 3.9 eV. Sorted afterwards, those with a face that is said to be made neutral by a partly filled plane, or with a warning of a field, did no better than predicting no change, and those with a gap of over 6 eV were about 1.2 eV off. The work and the dipole are unchecked. About a fifth of the library was added after this comparison: most of its magnets, ordered alloys and semimetals, every crystal of over 24 atoms, and those with Pr, Nd or a noble gas.", "properties": {"valence offset": {"bar": "missed, with a mean error in a change of 0.92 eV, against a bar of 0.35 and 1.76 for predicting no change", "least_change_taken_as_resolved": "0.95 eV"}, "conduction offset": {"bar": "missed, with a mean error in a change of 0.70 eV, against a bar of 0.35 and 1.42 for predicting no change", "least_change_taken_as_resolved": "0.95 eV"}}}, "known_limit": "Our DFT code often warns that a k-mesh, which is shifted off Γ, lacks the crystal's symmetry. For 107 bulk crystals with that warning, the HSE06 gaps were within 0.1 eV of VASP's. Its effect on the slabs is untested.", "warnings": ["BaSrTi₂O₆ is a small ordered cell, which stands for a crystal whose mixed atoms are usually disordered. Its gap and band edges may differ from a random one's by a few tenths of an eV.", "Nothing tests how far the two crystals would react in time, or whether this interface could be grown. Other faces, endings or oxygen contents can give very different values."], "substrate": {"formula": "BaSrTi2O6", "space_group": "I4mm", "lattice_lengths_A": [5.577, 5.577, 7.928], "face": "(110)", "cells_in_the_ending": 1, "outer_planes_before_relaxing": "Ti₂O₄, BaSrO₂ at 2.0 Å", "on_the_relaxed_bare_face": "each element's outermost atom lies at a depth of 0.0 Å for O, 0.1 Å for Ti, 1.8 Å for Sr and 1.9 Å for Ba", "hse06_gap_eV": 3.31, "r2scan_rvv10_gap_without_spin_orbit_coupling_eV": 2.23, "spin_orbit_coupling_included": true, "bare_ionisation_energy_eV": 7.32, "bare_electron_affinity_eV": 4.01}, "film": {"formula": "SrWO4", "space_group": "I4_1/a", "lattice_lengths_A": [5.406, 5.406, 11.843], "face": "(001)", "cells_in_the_ending": 1, "outer_planes_before_relaxing": "O₂, SrW at 1.0 Å, O₂ at 2.0 Å, O₂ at 3.0 Å", "on_the_relaxed_bare_face": "each element's outermost atom lies at a depth of 0.0 Å for O, 1.0 Å for Sr and 1.0 Å for W", "note": "The lattice lengths are the unstrained crystal's, and the bare levels the strained film's.", "hse06_gap_eV": 5.95, "r2scan_rvv10_gap_without_spin_orbit_coupling_eV": 4.91, "spin_orbit_coupling_included": true, "bare_ionisation_energy_eV": 8.33, "bare_electron_affinity_eV": 2.38}, "fit": "1 cell of SrWO₄(001) on 1 of BaSrTi₂O₆(110), with [010] along [1-11], in 31.3 Å² and 92 atoms; the film is strained by +3.7% and +3.2% in the plane and −3.4% along its normal", "values": {"valence_offset_eV": -1.87, "conduction_offset_eV": 0.78, "work_of_separation_J_per_m2": 1.25, "shortest_distance_across_A": 2.16, "interface_dipole_eV": -0.86, "alignment": "straddling (type I), with the lower conduction edge in BaSrTi₂O₆ and the higher valence edge in BaSrTi₂O₆"}, "standard_errors": {}, "definitions": {"valence_offset_eV": "The film's valence edge less the substrate's.", "conduction_offset_eV": "The film's conduction edge less the substrate's.", "work_of_separation_J_per_m2": "The energy to part the interface into two relaxed slabs, with the film still strained.", "shortest_distance_across_A": "The shortest distance between an atom of the substrate and one of the film.", "interface_dipole_eV": "How far joining raises the film's levels against the substrate's, from where a common vacuum level puts them."}, "search": ["the learned potential PET-MAD, with D3's dispersion, relaxed 32 placings of 2 pairs of endings, and has a work of separation of 1.31 J/m² for this one", "BaSrTi₂O₆ ends, before relaxing and in one cell of its face, in Ti₂O₄, BaSrO₂ at 2.0 Å", "SrWO₄ ends, before relaxing and in one cell of its face, in O₂, SrW at 1.0 Å, O₂ at 2.0 Å, O₂ at 3.0 Å", "BaSrTi₂O₆'s indices are on its ordered cell's axes, and its (110) is the (100) face of its parent perovskite"], "other_endings": ["in the same DFT with BaSrTi₂O₆ ending in BaSrO₂, Ti₂O₄ at 2.0 Å, which ranks 0.53 J/m² behind: valence offset −2.52 eV, conduction offset +0.12 eV, dipole +1.64 eV and work of separation 0.73 J/m², with a bare ionisation energy of 4.17 eV for BaSrTi₂O₆ and O–Sr nearest across (its joined cell's furthest atom, of O, moved 0.35 Å)"], "bonding": "shortest distance across 2.16 Å (O–Ti, the film's atom first); contacts within 1.17 times their covalent radii and 0.7 Å of both atoms' shortest: O–Ti 6.4 per nm² at 2.16 Å, Sr–O 3.2 per nm² at 2.48 Å", "structure": {"cell_A": [[5.592, 0.0, 0.0], [-0.029, 5.591, 0.0], [0.0, 0.0, 51.84]], "symbols": "Ba Sr O O O Ti Ti O O O Ba Sr O O O Ti Ti O O O Ba Sr O O O Ti Ti O O O Ba Sr O O O Ti Ti O O O Ba Sr O O O Ti Ti O O O O O Sr W O O O O Sr W O O O O Sr W O O O O Sr W O O O O Sr W O O O O Sr W O O O O Sr W O O", "substrate_atoms": 50, "positions_from_the_learned_potential_A": [[2.77, 2.82, 6.56], [0.0, 0.01, 6.84], [2.72, 0.03, 6.57], [5.54, 2.87, 6.57], [1.34, 4.23, 8.51], [2.79, 0.01, 8.46], [-0.01, 2.8, 8.46], [4.12, 4.24, 8.49], [1.35, 1.45, 8.49], [4.15, 1.43, 8.47], [5.57, 0.02, 10.52], [2.78, 2.81, 10.52], [5.51, 2.84, 10.49], [2.75, 0.06, 10.49], [4.13, 1.45, 12.44], [-0.01, 2.79, 12.45], [2.77, 5.59, 12.45], [1.33, 1.46, 12.45], [4.11, 4.25, 12.45], [1.32, 4.25, 12.45], [2.76, 2.82, 14.42], [5.58, 0.01, 14.42], [2.74, 0.05, 14.42], [5.53, 2.85, 14.42], [1.32, 4.25, 16.39], [2.77, 5.59, 16.39], [-0.01, 2.79, 16.39], [4.11, 4.25, 16.39], [1.33, 1.46, 16.39], [4.13, 1.45, 16.4], [5.57, 0.02, 18.36], [2.77, 2.8, 18.36], [5.52, 2.84, 18.36], [2.75, 0.06, 18.36], [4.13, 1.48, 20.3], [5.53, 2.74, 20.34], [2.75, 5.52, 20.33], [1.31, 1.47, 20.38], [4.1, 4.25, 20.27], [1.33, 4.27, 20.35], [2.74, 2.79, 22.33], [5.49, 5.55, 22.38], [2.89, 0.0, 22.31], [5.43, 2.95, 22.29], [1.31, 4.29, 24.13], [2.65, 5.5, 24.21], [5.55, 2.66, 24.19], [4.06, 4.33, 24.57], [1.27, 1.42, 24.0], [4.16, 1.51, 24.29], [3.04, 3.47, 45.28], [5.38, 5.22, 45.28], [1.44, 1.55, 44.32], [4.21, 4.34, 44.3], [3.35, 0.06, 43.4], [5.12, 3.03, 43.41], [2.25, 3.07, 42.45], [0.63, 0.03, 42.45], [4.24, 1.55, 41.51], [1.42, 4.35, 41.49], [2.69, 5.14, 40.52], [0.15, 3.55, 40.52], [0.2, 0.72, 39.6], [2.68, 2.38, 39.6], [4.22, 4.35, 38.62], [1.44, 1.55, 38.61], [0.61, 2.8, 37.63], [2.27, 0.31, 37.63], [5.07, 0.31, 36.74], [3.4, 2.8, 36.74], [1.43, 4.35, 35.75], [4.23, 1.55, 35.76], [5.48, 2.38, 34.77], [2.99, 0.72, 34.77], [2.98, 3.51, 33.88], [5.46, 5.17, 33.88], [1.44, 1.55, 32.89], [4.22, 4.35, 32.89], [3.42, 0.0, 31.91], [5.05, 3.1, 31.91], [2.22, 3.07, 30.97], [0.65, 0.03, 30.97], [4.23, 1.55, 30.05], [1.42, 4.35, 30.0], [2.68, 5.17, 29.02], [0.17, 3.52, 29.02], [0.15, 0.67, 28.14], [2.73, 2.42, 28.11], [4.23, 4.36, 27.08], [1.42, 1.55, 27.24], [0.51, 2.72, 26.26], [2.3, 0.35, 26.26]], "relaxed_positions_A": [[2.77, 2.82, 6.56], [0.0, 0.01, 6.84], [2.72, 0.03, 6.57], [5.54, 2.87, 6.57], [1.34, 4.23, 8.51], [2.79, 0.01, 8.46], [-0.01, 2.8, 8.46], [4.12, 4.24, 8.49], [1.35, 1.45, 8.49], [4.15, 1.43, 8.47], [5.57, 0.02, 10.52], [2.78, 2.81, 10.52], [5.51, 2.84, 10.49], [2.75, 0.06, 10.49], [4.13, 1.45, 12.44], [-0.01, 2.79, 12.45], [2.77, 5.59, 12.45], [1.33, 1.46, 12.45], [4.11, 4.25, 12.45], [1.32, 4.25, 12.45], [2.76, 2.82, 14.42], [5.58, 0.01, 14.42], [2.74, 0.05, 14.42], [5.53, 2.85, 14.42], [1.32, 4.25, 16.39], [2.77, 5.59, 16.39], [-0.01, 2.79, 16.39], [4.11, 4.25, 16.39], [1.33, 1.46, 16.39], [4.13, 1.45, 16.4], [5.57, 0.02, 18.36], [2.77, 2.8, 18.36], [5.52, 2.84, 18.36], [2.75, 0.06, 18.36], [4.13, 1.47, 20.3], [5.53, 2.75, 20.32], [2.75, 5.53, 20.32], [1.31, 1.47, 20.38], [4.1, 4.26, 20.27], [1.33, 4.27, 20.35], [2.74, 2.79, 22.33], [5.49, 5.55, 22.38], [2.9, 0.0, 22.31], [5.43, 2.95, 22.3], [1.31, 4.3, 24.13], [2.65, 5.51, 24.2], [5.54, 2.67, 24.18], [4.07, 4.34, 24.6], [1.27, 1.42, 24.01], [4.16, 1.52, 24.3], [3.04, 3.48, 45.28], [5.38, 5.23, 45.28], [1.44, 1.56, 44.31], [4.22, 4.35, 44.29], [3.35, 0.07, 43.39], [5.12, 3.04, 43.4], [2.25, 3.08, 42.44], [0.63, 0.04, 42.45], [4.24, 1.56, 41.5], [1.43, 4.35, 41.49], [2.7, 5.15, 40.51], [0.16, 3.56, 40.51], [0.2, 0.73, 39.6], [2.69, 2.39, 39.59], [4.22, 4.35, 38.61], [1.44, 1.56, 38.61], [0.61, 2.81, 37.62], [2.27, 0.31, 37.62], [5.07, 0.31, 36.74], [3.41, 2.81, 36.74], [1.43, 4.35, 35.75], [4.24, 1.56, 35.75], [5.48, 2.38, 34.76], [3.0, 0.73, 34.76], [2.98, 3.52, 33.88], [5.47, 5.18, 33.87], [1.44, 1.56, 32.89], [4.22, 4.35, 32.88], [3.42, 0.01, 31.9], [5.05, 3.11, 31.9], [2.23, 3.09, 30.99], [0.65, 0.03, 30.99], [4.23, 1.56, 30.03], [1.43, 4.36, 30.01], [2.69, 5.18, 29.04], [0.18, 3.52, 29.03], [0.17, 0.67, 28.18], [2.73, 2.44, 28.14], [4.24, 4.37, 27.07], [1.43, 1.55, 27.26], [0.5, 2.7, 26.27], [2.3, 0.35, 26.28]], "largest_force_eV_per_A": 0.068}, "notes_on_the_results": {"warnings": ["In the slab of SrWO₄, the elements' potentials have shifted from the bulk's by amounts that differ by 0.39 eV, and their mean places its edges."]}, "run_times": ["structure search with the learned potential PET-MAD and D3 (92 atoms): 356 s on 16 vCPUs (Intel Xeon).", "r²SCAN+rVV10 potentials and edges of a bulk crystal in our DFT code, 2 runs (10 to 12 atoms): 6 to 10 s each on 16 vCPUs (AMD EPYC).", "HSE06 band edges of a bulk crystal in our DFT code, 2 runs (10 to 12 atoms): 11 to 15 s each on 16 vCPUs (AMD EPYC, Intel Xeon).", "r²SCAN+rVV10 relaxation of a slab in our DFT code, 5 runs (42 to 92 atoms): 55 to 648 s each on 16 vCPUs (AMD EPYC, Intel Xeon).", "r²SCAN+rVV10 single point of a slab in our DFT code, 5 runs (42 to 92 atoms): 30 to 122 s each on 16 vCPUs (AMD EPYC, Intel Xeon)."]}